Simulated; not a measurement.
{"formula": "Sc3Ge5", "space_group": "Fdd2", "property": "plasma frequency and Fermi velocity", "method": {"name": "r²SCAN", "program": "The DFT code and BoltzTraP2 26.3.1", "known_error": "In our tests on 28 metals, its plasma frequencies missed the measured ones by 13% in the median and were mostly too high, most of all in the magnets Fe and FeSn, at 1.7 and 2.6 times the measured."}, "notes": ["BoltzTraP2 interpolated the bands from 350 irreducible k-points. The sums over the Fermi surface are at 300 K, without spin–orbit coupling. The plasma frequency is Drude's, unscreened. All electrons are taken to have one mean free path λ, which isn't calculated. Correlations that make electrons heavier are left out."], "values": {"plasma_frequency_eV": 2.84, "rms_fermi_velocity_1e5_m_per_s": 4.14, "resistivity_times_mean_free_path_1e-16_ohm_m2": 26.9, "lowest_plasma_frequency_eV": 2.13, "highest_plasma_frequency_eV": 3.47, "resistivity_times_mean_free_path_along_best_axis_1e-16_ohm_m2": 19.6, "resistivity_times_mean_free_path_along_worst_axis_1e-16_ohm_m2": 40.4}, "structure": {"cell": {"a": 5.472, "b": 16.42, "c": 13.307}, "sites": [["Sc", "8a", 0, 0, 0], ["Sc", "16b", 0.0088, 0.1689, 0.5071], ["Ge", "8a", 0, 0, 0.4584], ["Ge", "16b", 0.0092, 0.3362, 0.5872], ["Ge", "16b", 0.0614, 0.1856, 0.9017]], "relaxed_in": "r²SCAN", "starting_structure": "a guess, made by putting other elements into another crystal's structure, and relaxing or resizing it with learned potentials"}, "ground_state": {"method": "r²SCAN", "program": "dft", "energy_above_hull_meV_per_atom": 61, "magnetic_order": "none"}, "notes_on_the_results": {"notes": ["The plasma frequency is 3.47 eV along b, 2.78 along a and 2.13 along c, with a root mean square of 2.84. On their own k-mesh, these sums have 0.34 states per eV and atom at the Fermi level.", "The resistivity times λ is 19.6 × 10⁻¹⁶ Ω m² along b, 28.1 along a and 40.4 along c, with a harmonic mean of 26.9."]}, "run_times": {"this_property": ["r²SCAN single point with band energies, 5 runs (16 atoms, 160 k-points): from 26 s (bands at 70 k-points) to 73 s (bands at 320 k-points) on 16 vCPUs (AMD EPYC), summing to 4.5 min.", "BoltzTraP2, band interpolation and Boltzmann transport, 3 runs (16 atoms, 6 bands): from 4 s (147 irreducible k-points) to 6 s (350 irreducible k-points) on 4 vCPUs (AMD EPYC), summing to 15 s.", "Together these used 72 vCPU-minutes."]}}